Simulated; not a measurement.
{"series": "Vacancies, alone or with a guest, diffusing along the (211) twin boundary of WSi2 (C11b)", "what_changes": "the moving element", "about": "These values are gathered from the members' own records, and the series may have further members that aren't given here. A pair of members is compared in the methods that have both. The methods disagree on it if two put it in opposite orders, each by more than any stated margin, and it's otherwise too close to tell if one is within that margin. Signs are counted likewise. A percentage is null where the mean size is within the margin. Agreement between methods doesn't show that they're right.", "quantities": [{"quantity": "migration barrier in the easiest direction, in eV", "methods_and_checks": [{"for": ["B in place of Si, with one Si vacancy", "C in place of Si, with one Si vacancy", "Mg in place of Si, with one Si vacancy", "Al in place of Si, with one Si vacancy", "the Si vacancy", "P in place of Si, with one Si vacancy", "S in place of Si, with one Si vacancy", "S in place of W, with one W vacancy", "Cl in place of Si, with one Si vacancy", "Cl in place of W, with one W vacancy", "Ti in place of Si, with one Si vacancy", "Ni in place of Si, with one Si vacancy", "Cu in place of Si, with one Si vacancy", "Ge in place of Si, with one Si vacancy", "As in place of Si, with one Si vacancy", "Zr in place of Si, with one Si vacancy", "Nb in place of Si, with one Si vacancy", "Mo in place of Si, with one Si vacancy", "Ru in place of Si, with one Si vacancy", "Ag in place of Si, with one Si vacancy", "Sn in place of Si, with one Si vacancy", "Sb in place of Si, with one Si vacancy", "Ta in place of Si, with one Si vacancy", "the W vacancy"], "about": "r²SCAN forms and saddles in the DFT code, from a learned potential's search, with the other methods as single points on those structures, scaled to their own lattices. They're at 0 K, with one defect in a small periodic cell. Each migration barrier counts from the lowest state in its own cell, so a boundary that binds the mover can have a higher one than the crystal and still carry more. A migration barrier leaves out the cost of forming the defect. Antisites weren't sought beside a guest, while one of the host's own defects stands for any small group that was found with that atom less or more. Too few measurements could be compared to pass or fail our migration barriers in conducting compounds. Such measurements disagree widely, and a film may have open gaps between its grains."}, {"for": ["Co in place of Si, with one Si vacancy"], "about": "r²SCAN forms and saddles in the DFT code, from a learned potential's search, with the other methods as single points on those structures, scaled to their own lattices. They're at 0 K, with one defect in a small periodic cell. Each migration barrier counts from the lowest state in its own cell, so a boundary that binds the mover can have a higher one than the crystal and still carry more. A migration barrier leaves out the cost of forming the defect. Antisites weren't sought beside a guest, while one of the host's own defects stands for any small group that was found with that atom less or more. Too few measurements could be compared to pass or fail our migration barriers in conducting compounds. Such measurements disagree widely, and a film may have open gaps between its grains."}]}, {"quantity": "segregation energy of the lowest state, in eV (negative where it's bound)", "methods_and_checks": [{"for": ["B in place of Si, with one Si vacancy", "C in place of Si, with one Si vacancy", "Mg in place of Si, with one Si vacancy", "Al in place of Si, with one Si vacancy", "the Si vacancy", "P in place of Si, with one Si vacancy", "S in place of Si, with one Si vacancy", "S in place of W, with one W vacancy", "Cl in place of Si, with one Si vacancy", "Cl in place of W, with one W vacancy", "Ti in place of Si, with one Si vacancy", "Ni in place of Si, with one Si vacancy", "Cu in place of Si, with one Si vacancy", "Ge in place of Si, with one Si vacancy", "As in place of Si, with one Si vacancy", "Zr in place of Si, with one Si vacancy", "Nb in place of Si, with one Si vacancy", "Mo in place of Si, with one Si vacancy", "Ru in place of Si, with one Si vacancy", "Ag in place of Si, with one Si vacancy", "Sn in place of Si, with one Si vacancy", "Sb in place of Si, with one Si vacancy", "Ta in place of Si, with one Si vacancy", "the W vacancy"], "about": "r²SCAN forms and saddles in the DFT code, from a learned potential's search, with the other methods as single points on those structures, scaled to their own lattices. They're at 0 K, with one defect in a small periodic cell. Each migration barrier counts from the lowest state in its own cell, so a boundary that binds the mover can have a higher one than the crystal and still carry more. A migration barrier leaves out the cost of forming the defect. Antisites weren't sought beside a guest, while one of the host's own defects stands for any small group that was found with that atom less or more. Too few measurements could be compared to pass or fail our migration barriers in conducting compounds. Such measurements disagree widely, and a film may have open gaps between its grains. The perfect crystal's energy, from which a segregation energy counts, is corrected to a cell of 432 sites, by a method's own change there, or else by that of r²SCAN (or RPBE, for RPBE+D4). In MoSi2 and WSi2 a defect's energy can converge slowly with the cell's size. So a weak binding's sign may differ at a lower coverage. "}, {"for": ["Co in place of Si, with one Si vacancy"], "about": "r²SCAN forms and saddles in the DFT code, from a learned potential's search, with the other methods as single points on those structures, scaled to their own lattices. They're at 0 K, with one defect in a small periodic cell. Each migration barrier counts from the lowest state in its own cell, so a boundary that binds the mover can have a higher one than the crystal and still carry more. A migration barrier leaves out the cost of forming the defect. Antisites weren't sought beside a guest, while one of the host's own defects stands for any small group that was found with that atom less or more. Too few measurements could be compared to pass or fail our migration barriers in conducting compounds. Such measurements disagree widely, and a film may have open gaps between its grains. The perfect crystal's energy, from which a segregation energy counts, is corrected to a cell of 432 sites, by a method's own change there, or else by that of r²SCAN (or RPBE, for RPBE+D4). In MoSi2 and WSi2 a defect's energy can converge slowly with the cell's size. So a weak binding's sign may differ at a lower coverage. "}]}, {"quantity": "migration barrier in the easiest direction less the perfect crystal's, in eV"}, {"quantity": "activation energy of that mover's dilute flux in the easiest direction less the perfect crystal's, in eV (with the segregation energy counted)", "methods_and_checks": ["r²SCAN forms and saddles in the DFT code, from a learned potential's search, with the other methods as single points on those structures, scaled to their own lattices. They're at 0 K, with one defect in a small periodic cell. Each migration barrier counts from the lowest state in its own cell, so a boundary that binds the mover can have a higher one than the crystal and still carry more. A migration barrier leaves out the cost of forming the defect. Antisites weren't sought beside a guest, while one of the host's own defects stands for any small group that was found with that atom less or more. Too few measurements could be compared to pass or fail our migration barriers in conducting compounds. Such measurements disagree widely, and a film may have open gaps between its grains. The perfect crystal's energy, from which a segregation energy counts, is corrected to a cell of 432 sites, by a method's own change there, or else by that of r²SCAN (or RPBE, for RPBE+D4). In MoSi2 and WSi2 a defect's energy can converge slowly with the cell's size. So a weak binding's sign may differ at a lower coverage. "], "members": [{"member": "S in place of W, with one W vacancy", "note": "For S in place of W, with one W vacancy, at the boundary: its route along [1-20] passes a form with an atom on another element's site, and such routes weren't sought systematically. For S in place of W, with one W vacancy, at the boundary: its highest hop along [1-20] moves 4 atoms at once, by 6.5 Å in all, in a cell only 8.4 Å wide, so its barrier may depend on that width. In the perfect crystal a lone W vacancy's lowest route passes through antisites in r²SCAN. Those weren't sought systematically beside the guest, so the guest's barrier may be too high, and its values don't compare with that vacancy's.", "r²SCAN": -4.4, "PBEsol": -3.88, "RPBE": -3.75}, {"member": "Cl in place of W, with one W vacancy", "note": "For Cl in place of W, with one W vacancy, at the boundary: its route along [1-20] passes a form with an atom on another element's site, and such routes weren't sought systematically. In the perfect crystal a lone W vacancy's lowest route passes through antisites in r²SCAN. Those weren't sought systematically beside the guest, so the guest's barrier may be too high, and its values don't compare with that vacancy's.", "r²SCAN": -4.39, "PBEsol": -3.82, "RPBE": -3.85}, {"member": "the W vacancy", "note": "For the W vacancy, at the boundary: in this narrow cell it can travel through its periodic image, by a closed row of displaced atoms or by leaving a part of itself behind, which is no lone defect's route. Such forms, and the hops whose proposed paths do so, were set aside. For the W vacancy, at the boundary: its highest hop along [1-20] moves 3 atoms at once, by 7.8 Å in all, in a cell only 8.4 Å wide, so its barrier may depend on that width."}]}]}